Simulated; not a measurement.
{"formula": "Fr2Ba2(CO3)3", "space_group": "I2_13", "property": "Bader charges", "method": {"name": "r²SCAN, with Bader's analysis of the density", "program": "our DFT code", "known_error": "In our tests on over 100 crystals, our DFT code's and VASP's mean charges of an element differed by 0.01 e in the median, and by about 0.3 e at most, in perchlorates, where our DFT code's match a calculation with all the electrons."}, "notes": ["A Bader charge is not an oxidation state: in a salt it's usually smaller, and in an alloy it also counts how the atoms share the space.", "Our own script averages the atoms' charges, and gives any maximum of the density on a bond between two like atoms of a non-metal or metalloid to those atoms.", "The values leave out spin–orbit coupling.", "The remaining notes are on the crystal's structure and ground state.", "Nearly all the compounds of Fr from which the hull is built are copies of like elements' compounds, so a missing competing phase is likelier than usual.", "The gap in r²SCAN is typically 20 to 30% too narrow, by our tests."], "structure": {"cell": {"a": 10.457}, "sites": [["Fr", "8a", 0.0572, 0.0572, 0.0572], ["Ba", "8a", 0.2919, 0.2919, 0.2919], ["C", "12b", 0.4092, 0, 0.25], ["O", "12b", 0.2852, 0, 0.25], ["O", "24c", 0.0299, 0.1066, 0.7577]], "relaxed_in": "r²SCAN", "starting_structure": "a guess, made by putting other elements into another crystal's structure, with its cell estimated from like compounds, by learned potentials and a fit to DFT's volumes"}, "values": {"mean_charges_e": {"Fr": 0.91, "Ba": 1.68, "C": 2.3, "O": -1.34}, "mean_basin_volumes_Å3": {"Fr": 38.4, "Ba": 24.9, "C": 3.1, "O": 16.7}}, "ground_state": {"method": "r²SCAN", "program": "our DFT code", "energy_above_hull_meV_per_atom": 0, "magnetic_order": "none"}, "run_times": {"this_property": ["Our DFT code, r²SCAN single point with Bader charges (32 atoms, 4×4×4 k-mesh): 78 s on 4 vCPUs (Intel Xeon)."]}}